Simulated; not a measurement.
{"material": "I-42d AgAlS₂(101) on Fm-3m CrN(100)", "family": "junctions of semiconductors and insulators", "design": {"substrate": "CrN", "film": "AgAlS2", "fit": 1}, "method": "One abrupt interface between two stoichiometric slabs in vacuum, at 0 K, with the film strained to the substrate. Indices are on the axes of each space group's standard setting. Each crystal was relaxed beforehand in r²SCAN+rVV10 in VASP. The learned potential PET-MAD ranked its faces and endings, and with D3 chose the arrangement, and but for magnetic metals and some other magnets set the film's thinning and inner displacements and each slab's far face, which DFT holds as they are. r²SCAN+rVV10 in our DFT code (PAW, 480 eV, dipole correction) relaxed up to 6 Å on each side of the interface, and the same atoms of each slab alone, for up to three pairs of endings. The values are those of the pair with the highest work of separation less the cost of its two cuts, which is the potential's less what the bare slabs gain in DFT. Band edges are those of the unstrained bulk crystals in HSE06, plus any spin–orbit shift from r²SCAN in VASP, lined up by the atoms' potentials in each slab's middle, and followed to the interface along any field there.", "check_against_measurements": {"summary": "The valence offsets were compared with published measurements on 103 pairs, whatever face was measured, and the conduction offsets on 40, many of them derived from measured gaps. They were 0.91 and 0.93 eV off (root mean square). Half of the valence offsets were within 0.38 eV, but 19 missed by over 1 eV, and the worst by 3.9 eV. Sorted afterwards, those with a face that is said to be made neutral by a partly filled plane, or with a warning of a field, did no better than predicting no change, and those with a gap of over 6 eV were about 1.2 eV off. The work and the dipole are unchecked. About a fifth of the library was added after this comparison: most of its magnets, ordered alloys and semimetals, every crystal of over 24 atoms, and those with Pr, Nd or a noble gas.", "properties": {"valence offset": {"bar": "missed, with a mean error in a change of 0.92 eV, against a bar of 0.35 and 1.76 for predicting no change", "least_change_taken_as_resolved": "0.95 eV"}, "conduction offset": {"bar": "missed, with a mean error in a change of 0.70 eV, against a bar of 0.35 and 1.42 for predicting no change", "least_change_taken_as_resolved": "0.95 eV"}}}, "known_limit": "Our DFT code often warns that a k-mesh, which is shifted off Γ, lacks the crystal's symmetry. For 107 bulk crystals with that warning, the HSE06 gaps were within 0.1 eV of VASP's. Its effect on the slabs is untested.", "warnings": ["Real CrN has another antiferromagnetic order than this one.", "HSE06 can miss a magnet's gap by over 1 eV. It makes those of iron(III)'s and chromium(III)'s oxides too wide, and those of manganese(II)'s compounds too narrow.", "Nothing tests how far the two crystals would react in time, or whether this interface could be grown. Other faces, endings or oxygen contents can give very different values."], "substrate": {"formula": "CrN", "space_group": "Fm-3m", "lattice_lengths_A": [4.15, 4.15, 4.15], "face": "(100)", "cells_in_the_ending": 1, "outer_planes_before_relaxing": "Cr₂N₂, Cr₂N₂ at 2.1 Å", "on_the_relaxed_bare_face": "each element's outermost atom lies at a depth of 0.0 Å for N and 0.1 Å for Cr", "space_group_note": "The group is that without the spins. The cell was relaxed in a magnetic order of lower symmetry.", "hse06_gap_eV": 1.62, "r2scan_rvv10_gap_without_spin_orbit_coupling_eV": 0.29, "spin_orbit_coupling_included": false, "bare_ionisation_energy_eV": 4.91, "bare_electron_affinity_eV": 3.29}, "film": {"formula": "AgAlS2", "space_group": "I-42d", "lattice_lengths_A": [5.707, 5.707, 10.278], "face": "(101)", "cells_in_the_ending": 1, "outer_planes_before_relaxing": "S, Al at 0.4 Å, S at 1.0 Å, Al at 1.7 Å", "on_the_relaxed_bare_face": "each element's outermost atom lies at a depth of 0.0 Å for S, 1.0 Å for Al and 2.8 Å for Ag", "note": "The lattice lengths are the unstrained crystal's, and the bare levels the strained film's.", "hse06_gap_eV": 3.19, "r2scan_rvv10_gap_without_spin_orbit_coupling_eV": 2.51, "spin_orbit_coupling_included": true, "bare_ionisation_energy_eV": 7.0, "bare_electron_affinity_eV": 3.81}, "fit": "1 cell of AgAlS₂(101) on 2 of CrN(100), with [010] along [011], in 34.4 Å² and 120 atoms; the film is strained by +4.6% and −1.9% in the plane and −1.8% along its normal", "values": {"valence_offset_eV": -0.67, "conduction_offset_eV": 0.9, "work_of_separation_J_per_m2": 1.38, "shortest_distance_across_A": 1.89, "interface_dipole_eV": 1.42, "alignment": "straddling (type I), with the lower conduction edge in CrN and the higher valence edge in CrN"}, "standard_errors": {}, "definitions": {"valence_offset_eV": "The film's valence edge less the substrate's.", "conduction_offset_eV": "The film's conduction edge less the substrate's.", "work_of_separation_J_per_m2": "The energy to part the interface into two relaxed slabs, with the film still strained.", "shortest_distance_across_A": "The shortest distance between an atom of the substrate and one of the film.", "interface_dipole_eV": "How far joining raises the film's levels against the substrate's, from where a common vacuum level puts them."}, "search": ["the learned potential PET-MAD, with D3's dispersion, relaxed 32 placings of 2 pairs of endings, and has a work of separation of 0.75 J/m² for this one", "CrN ends, before relaxing and in one cell of its face, in Cr₂N₂, Cr₂N₂ at 2.1 Å", "AgAlS₂ ends, before relaxing and in one cell of its face, in S, Al at 0.4 Å, S at 1.0 Å, Al at 1.7 Å", "the potential has no spin, and was given Al in place of Cr", "in the search, magnetic CrN kept its bulk's structure throughout"], "other_endings": ["in the same DFT with AgAlS₂ ending in Ag, S at 0.6 Å, Ag at 1.2 Å, S at 2.1 Å, which ranks 0.53 J/m² behind: valence offset −1.20 eV, conduction offset +0.38 eV, dipole +0.56 eV and work of separation 0.84 J/m², with a bare ionisation energy of 6.67 eV for AgAlS₂ and Ag–N nearest across (its joined cell's furthest atom, of Ag, moved 0.46 Å)"], "bonding": "shortest distance across 1.89 Å (Al–N, the film's atom first); contacts within 1.17 times their covalent radii and 0.7 Å of both atoms' shortest: Al–N 2.9 per nm² at 1.89 Å, S–Cr 5.8 per nm² at 2.37–2.60 Å", "magnetism": ["bulk CrN is antiferromagnetic, with 2.8 µB on Cr, which came lowest from 3 collinear starts in VASP's r²SCAN before it was relaxed, by 23 meV for each magnetic atom; longer and non-collinear orders weren't tried, and the real crystal's may differ", "in our DFT code's spheres, which differ from VASP's, its magnetic atoms nearest the interface have 2.3 µB on Cr, against 2.3 µB on Cr at the bare face; inside the slab they have 2.3 to 2.4 µB on Cr", "CrN's cells are counted as magnetic ones, and its slab's moments needn't cancel", "with spins started as in the bulk, the joined cell has 0.0 µB, and its parts 0.0"], "moments_of_the_structures_atoms_bohr_magnetons": [2.42, -0.0, -2.42, 0.0, 2.35, 0.04, -2.35, -0.04, 2.37, -0.0, -2.37, 0.0, 2.36, -0.0, -2.36, 0.0, 2.36, -0.0, -2.37, -0.0, 2.37, -0.0, -2.36, -0.0, 2.37, 0.0, -2.37, 0.0, 2.33, -0.0, -2.37, -0.0, 2.35, -0.02, -2.34, -0.0, 2.35, -0.04, -2.24, 0.03, 2.28, 0.01, -2.33, 0.0, 2.42, -0.0, -2.42, 0.0, 2.35, 0.04, -2.35, -0.04, 2.37, -0.0, -2.37, 0.0, 2.36, -0.0, -2.36, 0.0, 2.36, 0.0, -2.36, -0.0, 2.36, 0.0, -2.36, -0.0, 2.37, 0.0, -2.36, -0.0, 2.32, 0.0, -2.35, -0.0, 2.36, 0.0, -2.35, -0.01, 2.31, -0.0, -2.26, 0.02, 2.28, 0.01, -2.32, -0.0, 0.0, -0.0, 0.0, 0.0, -0.0, 0.0, -0.0, -0.0, 0.0, -0.0, 0.0, 0.0, -0.0, -0.0, 0.0, -0.0, -0.0, 0.0, -0.0, -0.0, -0.0, -0.0, -0.0, 0.0, -0.0, -0.0, 0.0, 0.0, 0.0, 0.02, -0.0, -0.01], "structure": {"cell_A": [[-5.971, 0.0, 0.0], [-2.985, -5.765, 0.0], [0.0, 0.0, 56.0]], "symbols": "Cr N Cr N Cr N Cr N Cr N Cr N Cr N Cr N Cr N Cr N Cr N Cr N Cr N Cr N Cr N Cr N Cr N Cr N Cr N Cr N Cr N Cr N Cr N Cr N Cr N Cr N Cr N Cr N Cr N Cr N Cr N Cr N Cr N Cr N Cr N Cr N Cr N Cr N Cr N Cr N Cr N Cr N Cr N Cr N Ag S Ag S Al S Al S Ag S Ag S Al S Al S Ag S Ag S Al S Al S Ag S Ag S Al S Al S", "substrate_atoms": 88, "positions_from_the_learned_potential_A": [[-2.99, -3.93, 7.52], [-4.48, -2.49, 7.52], [-2.99, -1.04, 7.52], [-4.48, -5.37, 7.52], [-4.48, -2.38, 9.6], [-2.99, -0.94, 9.6], [-4.48, -5.26, 9.6], [-2.99, -3.82, 9.6], [-2.99, -0.84, 11.67], [-4.48, -5.16, 11.67], [-2.99, -3.72, 11.67], [-4.48, -2.28, 11.67], [-4.48, -5.05, 13.74], [-2.99, -3.61, 13.74], [-4.48, -2.17, 13.74], [-2.99, -0.73, 13.74], [-2.99, -3.51, 15.81], [-4.48, -2.07, 15.81], [-2.99, -0.63, 15.81], [-4.48, -4.95, 15.81], [-4.48, -1.96, 17.89], [-2.99, -0.52, 17.89], [-4.48, -4.85, 17.89], [-2.99, -3.4, 17.89], [-2.99, -0.42, 19.96], [-4.48, -4.74, 19.96], [-2.99, -3.3, 19.96], [-4.48, -1.86, 19.96], [-4.48, -4.64, 22.03], [-2.99, -3.2, 22.03], [-4.48, -1.75, 22.03], [-2.99, -0.31, 22.03], [-2.99, -3.09, 24.1], [-4.48, -1.65, 24.1], [-2.99, -0.21, 24.1], [-4.48, -4.53, 24.1], [-4.48, -1.55, 26.18], [-2.99, -0.1, 26.18], [-4.48, -4.43, 26.18], [-2.99, -2.99, 26.18], [-5.97, -5.77, 28.25], [-4.48, -4.32, 28.25], [-5.97, -2.88, 28.25], [-4.48, -1.44, 28.25], [-5.97, -3.93, 7.52], [-1.49, -2.49, 7.52], [-5.97, -1.04, 7.52], [-7.46, -5.37, 7.52], [-1.49, -2.38, 9.6], [-5.97, -0.94, 9.6], [-7.46, -5.26, 9.6], [-5.97, -3.82, 9.6], [-5.97, -0.84, 11.67], [-7.46, -5.16, 11.67], [-5.97, -3.72, 11.67], [-1.49, -2.28, 11.67], [-7.46, -5.05, 13.74], [-5.97, -3.61, 13.74], [-1.49, -2.17, 13.74], [-5.97, -0.73, 13.74], [-5.97, -3.51, 15.81], [-1.49, -2.07, 15.81], [-5.97, -0.63, 15.81], [-7.46, -4.95, 15.81], [-1.49, -1.96, 17.89], [-5.97, -0.52, 17.89], [-7.46, -4.85, 17.89], [-5.97, -3.4, 17.89], [-5.97, -0.42, 19.96], [-7.46, -4.74, 19.96], [-5.97, -3.3, 19.96], [-1.49, -1.86, 19.96], [-7.46, -4.64, 22.03], [-5.97, -3.2, 22.03], [-1.49, -1.75, 22.03], [-5.97, -0.31, 22.03], [-5.97, -3.09, 24.1], [-1.49, -1.65, 24.1], [-5.97, -0.21, 24.1], [-7.46, -4.53, 24.1], [-1.49, -1.55, 26.18], [-5.97, -0.1, 26.18], [-7.46, -4.43, 26.18], [-5.97, -2.99, 26.18], [0.0, 0.0, 28.25], [-7.46, -4.32, 28.25], [-2.99, -2.88, 28.25], [-1.49, -1.44, 28.25], [-1.99, -2.38, 48.02], [-3.82, -0.99, 48.48], [-5.1, -5.44, 47.18], [-6.16, -3.18, 46.71], [-4.69, -1.42, 46.5], [-2.98, -5.42, 45.83], [-7.78, -3.61, 45.16], [-3.3, -1.97, 44.75], [-1.76, -0.04, 43.98], [-6.57, -4.11, 43.33], [-4.8, -2.36, 42.7], [-0.32, -0.44, 41.89], [-7.79, -4.55, 41.48], [-3.04, -2.75, 40.87], [-1.82, -0.95, 40.27], [-6.29, -5.06, 39.86], [-4.8, -3.14, 39.04], [-6.57, -1.39, 38.42], [-7.78, -5.41, 37.8], [-3.31, -3.49, 36.99], [-1.82, -1.83, 36.58], [-3.04, -0.03, 35.97], [-4.8, -4.0, 35.37], [-6.24, -2.31, 34.94], [-4.6, -0.43, 33.94], [-3.57, -4.49, 33.59], [-1.57, -3.0, 32.87], [-3.0, -1.06, 31.9], [-4.69, -4.99, 31.7], [-5.85, -3.21, 30.91], [-4.65, -1.41, 30.39], [-2.82, -5.33, 30.6]], "relaxed_positions_A": [[-2.99, -3.93, 7.52], [-4.48, -2.49, 7.52], [-2.99, -1.04, 7.52], [-4.48, -5.37, 7.52], [-4.48, -2.38, 9.6], [-2.99, -0.94, 9.6], [-4.48, -5.26, 9.6], [-2.99, -3.82, 9.6], [-2.99, -0.84, 11.67], [-4.48, -5.16, 11.67], [-2.99, -3.72, 11.67], [-4.48, -2.28, 11.67], [-4.48, -5.05, 13.74], [-2.99, -3.61, 13.74], [-4.48, -2.17, 13.74], [-2.99, -0.73, 13.74], [-2.99, -3.51, 15.81], [-4.48, -2.07, 15.81], [-2.99, -0.63, 15.81], [-4.48, -4.95, 15.81], [-4.48, -1.96, 17.89], [-2.99, -0.52, 17.89], [-4.48, -4.85, 17.89], [-2.99, -3.4, 17.89], [-2.99, -0.42, 19.96], [-4.48, -4.74, 19.96], [-2.99, -3.3, 19.96], [-4.48, -1.86, 19.96], [-4.48, -4.64, 22.03], [-2.99, -3.2, 22.03], [-4.48, -1.75, 22.03], [-2.99, -0.31, 22.03], [-2.98, -3.09, 24.09], [-4.48, -1.65, 24.14], [-2.98, -0.21, 24.08], [-4.48, -4.53, 24.07], [-4.48, -1.53, 26.18], [-3.0, -0.12, 26.19], [-4.48, -4.41, 26.15], [-3.0, -2.99, 26.2], [-5.94, -5.73, 28.14], [-4.5, -4.32, 28.13], [-6.0, -2.95, 28.28], [-4.44, -1.44, 28.52], [-5.97, -3.93, 7.52], [-1.49, -2.49, 7.52], [-5.97, -1.04, 7.52], [-7.46, -5.37, 7.52], [-1.49, -2.38, 9.6], [-5.97, -0.94, 9.6], [-7.46, -5.26, 9.6], [-5.97, -3.82, 9.6], [-5.97, -0.84, 11.67], [-7.46, -5.16, 11.67], [-5.97, -3.72, 11.67], [-1.49, -2.28, 11.67], [-7.46, -5.05, 13.74], [-5.97, -3.61, 13.74], [-1.49, -2.17, 13.74], [-5.97, -0.73, 13.74], [-5.97, -3.51, 15.81], [-1.49, -2.07, 15.81], [-5.97, -0.63, 15.81], [-7.46, -4.95, 15.81], [-1.49, -1.96, 17.89], [-5.97, -0.52, 17.89], [-7.46, -4.85, 17.89], [-5.97, -3.4, 17.89], [-5.97, -0.42, 19.96], [-7.46, -4.74, 19.96], [-5.97, -3.3, 19.96], [-1.49, -1.86, 19.96], [-7.46, -4.64, 22.03], [-5.97, -3.2, 22.03], [-1.49, -1.75, 22.03], [-5.97, -0.31, 22.03], [-5.97, -3.1, 24.1], [-1.5, -1.65, 24.08], [-5.97, -0.21, 24.1], [-7.46, -4.53, 24.06], [-1.48, -1.54, 26.18], [-5.96, -0.11, 26.16], [-7.46, -4.41, 26.14], [-5.96, -2.98, 26.19], [-0.05, 0.1, 28.23], [-7.45, -4.32, 28.11], [-2.94, -2.92, 28.18], [-1.51, -1.44, 28.2], [-2.05, -2.33, 48.03], [-3.88, -0.94, 48.49], [-5.16, -5.39, 47.19], [-6.22, -3.14, 46.72], [-4.75, -1.38, 46.51], [-3.04, -5.38, 45.84], [-7.84, -3.56, 45.17], [-3.36, -1.92, 44.76], [-1.82, 0.0, 43.99], [-6.63, -4.06, 43.34], [-4.86, -2.32, 42.71], [-0.38, -0.39, 41.9], [-7.85, -4.5, 41.49], [-3.1, -2.7, 40.88], [-1.88, -0.9, 40.28], [-6.35, -5.02, 39.87], [-4.86, -3.1, 39.05], [-6.63, -1.34, 38.44], [-7.84, -5.36, 37.81], [-3.37, -3.44, 37.0], [-1.88, -1.78, 36.59], [-3.1, 0.01, 35.98], [-4.86, -3.95, 35.38], [-6.31, -2.26, 34.96], [-4.69, -0.36, 33.96], [-3.64, -4.41, 33.58], [-1.64, -2.91, 32.86], [-3.11, -0.96, 31.97], [-4.78, -4.92, 31.71], [-5.95, -3.15, 30.86], [-4.7, -1.32, 30.38], [-2.91, -5.2, 30.55]], "largest_force_eV_per_A": 0.072}, "run_times": ["structure search with the learned potential PET-MAD and D3 (120 atoms): 194 s on 16 vCPUs (Intel Xeon).", "r²SCAN+rVV10 potentials and edges of a bulk crystal in our DFT code, 2 runs (4 to 8 atoms): 5 s each on 16 vCPUs (AMD EPYC).", "HSE06 band edges of a bulk crystal in our DFT code, 2 runs (4 to 8 atoms): 9 to 26 s each on 16 vCPUs (AMD EPYC, Intel Xeon).", "r²SCAN+rVV10 relaxation of a slab in our DFT code, 5 runs (32 to 120 atoms): 37 to 2,154 s each on 16 vCPUs (Intel Xeon).", "r²SCAN+rVV10 single point of a slab in our DFT code, 5 runs (32 to 120 atoms): 21 to 393 s each on 16 vCPUs (Intel Xeon)."]}